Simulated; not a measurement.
{"property": "how strain changes a point defect's energies", "host": "wurtzite GaN", "formula": "GaN", "defect": "P on a site of N paired with an interstitial H", "symbol": "P_N–H_i", "method": "Plane-wave PAW DFT, in a supercell of 156 sites with one k-point away from Γ, Gaussian smearing of 0.01 eV and no symmetry, at 0 K and without vibrations, dispersion or spin–orbit coupling. Each charge starts from its own lowest site, structure and spin, which a search of many sites, rebonded shapes and random moves had found in r²SCAN and HSE06, without strain and with an older build. HSE06 relaxed the atoms to 0.005 eV/Å without strain, and to 0.01 at each strain of the series. DD-r²SCAN and r²SCAN each moved the atoms again, without strain. Each method has its own lattice and elastic constants, and its cutoff's middle is 510 eV in HSE06, 570 eV in DD-r²SCAN and 570 eV in r²SCAN. DD-r²SCAN is a dielectric-dependent global hybrid on r²SCAN, whose 18.4% of exact exchange is the inverse of r²SCAN's optical permittivity. G₀W₀ gives only the slope of the host's gap, on r²SCAN's orbitals and lattice and among 6×6×2 k-points, and warned that its gap or screening isn't converged. Each relaxed cell was searched for lower electronic states. A strained one starts from the unstrained structure and magnetic order, so another form may come lower under strain. Dipoles come from the stress less the perfect supercell's, averaged over the defect's own symmetry. Charged formation energies have Kumagai and Oba's correction, with r²SCAN's static permittivity and its slope in the strain. Their dipoles take the band edge's own slope, in place of the program's estimated offset.", "known_error": "Against measurements, and as a share of their mean size, HSE06 missed the volumes of 12 dopants in Si, Ge, GaAs and diamond by 20% on average, the pressure shifts of 16 levels in Si, Ge, GaAs and InP by 19%, and the traceless dipoles of 6 defects in Si and diamond by 26%, with every clear sign right. Most of those levels' shifts are largely the band's own. No other host was checked, and so no oxide or nitride.", "definitions": "Strain and stress are positive in tension. The conventional cell's a lies along x and its b in the plane of x and y, and tensors are listed as xx, yy, zz, yz, xz and xy. The elastic dipole is minus the formation energy's slope in the strain, with the atoms' chemical potentials fixed. The relaxation volume is that energy's slope in the pressure, where 1 Å³ is 6.24 meV/GPa. It's the crystal's change of volume at a fixed number of sites. An atom's listed neighbours are only its nearest, and may leave out bonds that are over about a tenth longer. A charged defect's values depend on where its electrons go, and have the Fermi level tied to the valence band's top unless they name the conduction band. Where a strain splits either edge, dipoles and slopes take its mean, while the series takes the highest valence state and the lowest conduction one. Under biaxial strain the crystal is a film on the named plane with a free face, and under uniaxial stress a bar along the named direction with free sides, both by linear elasticity. Slopes are for the printed orientation under each equivalent plane or direction. The series takes at each sign the one that lowers the energy most, as if the defect could turn. Each charge is oriented and turned by itself, so the difference of two charges' printed slopes needn't be a level's. The values hold only for the printed form and its copies under the host's symmetry. Any form on an unlike site or along an unlike bond (basal instead of along c, or the reverse) wasn't strained, though it can lie close in energy and have slopes of the other sign.", "notes": [], "host_crystal": {"space_group": "P6_3mc", "a_b_c_Å": {"HSE06": [3.185, 3.185, 5.178], "DD-r²SCAN": [3.171, 3.171, 5.157], "r²SCAN": [3.184, 3.184, 5.184]}, "volume_per_atom_Å3": {"HSE06": 11.37, "DD-r²SCAN": 11.23, "r²SCAN": 11.38}, "bulk_modulus_GPa": {"HSE06": 199, "DD-r²SCAN": 209, "r²SCAN": 196}, "elastic_constants_in_HSE06_GPa": {"C11": 368, "C12": 134, "C13": 96, "C33": 402, "C44": 101, "C66": 117}, "band_gap_eV": {"HSE06": 3.22, "DD-r²SCAN": 3.81, "r²SCAN": 2.37}, "gap_under_pressure_meV_per_GPa": {"HSE06": 38.6, "DD-r²SCAN": 37.6, "r²SCAN": 35.7, "G₀W₀": 46.2}, "dipole_to_add_per_unit_charge_for_the_conduction_band_in_HSE06_eV": [5.9, 5.9, 11.2, 0.0, 0.0, 0.0]}, "states": [{"charge": 1, "net_spin_μB": 0, "structure_in_HSE06": {"point_group_within_0.1_Å": "m", "in_words": "One H lies between the sites, with 1 N at 1.01 Å. One P has 4 Ga at 2.18 to 2.26 Å and 1 H at 2.35 Å, and lies on a site of N, which in the perfect crystal has 4 neighbours at a mean 1.95 Å. The host's other largest moves are Ga by 0.65 Å.", "nearest_atoms_Å": ["H -0.01 -0.74 0.91", "P 0.01 0.74 -0.91", "N 0.00 -1.06 1.88", "Ga 0.01 -1.44 -0.88", "Ga -1.82 1.77 -0.20", "Ga 1.83 1.77 -0.20", "Ga 0.01 0.75 -3.17"]}, "Bader_charges_and_volumes_in_HSE06": "H +0.29 e and 2.4 Å³; P -1.12 e and 20.8 Å³; the perfect host's Ga +1.69 e and 9.1 Å³; the perfect host's N -1.69 e and 13.7 Å³", "elastic_dipole_eV": {"HSE06": [25.4, 24.9, 26.1, 5.1, 0.0, 0.0], "DD-r²SCAN": [26.2, 25.8, 26.9, 5.1, 0.0, 0.0], "r²SCAN": [25.2, 24.9, 26.0, 4.8, 0.0, 0.0]}, "relaxation_volume_Å3": {"HSE06": 20.5, "DD-r²SCAN": 20.2, "r²SCAN": 20.7}, "relaxation_volume_with_the_Fermi_level_at_the_conduction_band_Å3": {"HSE06": 26.7, "DD-r²SCAN": 26.2, "r²SCAN": 26.4}, "slopes_of_the_formation_energy": {"meV_per_%_of_biaxial_strain": {"(0 0 1)": {"HSE06": -378, "DD-r²SCAN": -389, "r²SCAN": -379}}, "meV_per_%_of_strain_under_uniaxial_stress": {"[1 0 0]": {"HSE06": -131, "DD-r²SCAN": -134, "r²SCAN": -130}, "[1 1 0], [0 1 0]": {"HSE06": -127, "DD-r²SCAN": -130, "r²SCAN": -127}}}}, {"charge": -1, "net_spin_μB": 0, "structure_in_HSE06": {"point_group_within_0.1_Å": "m", "in_words": "One P has 4 Ga at 2.21 to 2.26 Å, and lies on a site of N, which in the perfect crystal has 4 neighbours at a mean 1.95 Å. One H lies between the sites, with 1 Ga at 1.64 Å and 2 Ga at 1.91 Å. The host's other largest moves are Ga by 0.43 Å.", "nearest_atoms_Å": ["H 1.58 0.91 0.68", "P -1.58 -0.91 -0.68", "Ga 0.27 0.15 0.07", "Ga 1.54 2.68 -0.04", "Ga 3.10 -0.01 -0.04", "Ga -1.67 -3.00 0.02", "Ga -3.44 0.06 0.02", "Ga -1.66 -0.96 -2.89"]}, "Bader_charges_and_volumes_in_HSE06": "P -1.14 e and 20.9 Å³; H -0.56 e and 4.7 Å³", "elastic_dipole_eV": {"HSE06": [20.6, 20.8, 27.1, -0.1, -0.2, -0.1], "DD-r²SCAN": [21.3, 21.4, 28.3, -0.1, -0.2, -0.1], "r²SCAN": [20.0, 20.1, 26.9, -0.1, -0.2, -0.1]}, "relaxation_volume_Å3": {"HSE06": 18.4, "DD-r²SCAN": 18.2, "r²SCAN": 18.2}, "relaxation_volume_with_the_Fermi_level_at_the_conduction_band_Å3": {"HSE06": 12.2, "DD-r²SCAN": 12.1, "r²SCAN": 12.5}, "slopes_of_the_formation_energy": {"meV_per_%_of_biaxial_strain": {"(0 0 1)": {"HSE06": -284, "DD-r²SCAN": -290, "r²SCAN": -274}}, "meV_per_%_of_strain_under_uniaxial_stress": {"[1 0 0], [1 1 0]": {"HSE06": -95, "DD-r²SCAN": -97, "r²SCAN": -91}, "[0 1 0]": {"HSE06": -98, "DD-r²SCAN": -99, "r²SCAN": -95}}}}], "levels": [{"transition": "(+1/-1)", "above_the_valence_band_eV": {"HSE06": 2.68, "DD-r²SCAN": 2.87, "r²SCAN": 2.07}, "growth_of_its_distance_from_the_valence_band_meV_per_GPa": {"HSE06": -7, "DD-r²SCAN": -6, "r²SCAN": -8}, "growth_of_its_distance_from_the_conduction_band_meV_per_GPa": {"HSE06": 45, "DD-r²SCAN": 44, "r²SCAN": 43}}], "agreement_of_the_methods": "Each of the defect's volumes and slopes has 3 methods. Of the 12 that aren't close to zero, they agree on every sign, and their range is a median 3% of the largest size. They agree on the order of the charges' volumes.", "series_in_HSE06": {"hydrostatic_pressure": {"volume_change_%": [-1.5, 0.0, 1.5], "pressure_GPa": [3.09, 0.0, -2.88], "band_gap_eV": [3.341, 3.225, 3.11], "charge_+1": {"change_in_formation_energy_meV": [385, 0, -377], "the_same_at_the_conduction_band_meV": [501, 0, -492], "mean_distance_from_H_to_its_1_nearest_N_Å": [1.015, 1.015, 1.015], "mean_distance_from_P_to_its_4_nearest_Ga_Å": [2.207, 2.216, 2.225]}, "charge_-1": {"change_in_formation_energy_meV": [348, 0, -339], "mean_distance_from_P_to_its_4_nearest_Ga_Å": [2.214, 2.224, 2.234], "mean_distance_from_H_to_its_1_nearest_Ga_Å": [1.633, 1.637, 1.64]}, "(+1/-1)_above_the_valence_band_eV": [2.698]}, "biaxial_strain_on_(0 0 1)": {"strain_%": [-2.0, -1.0, 0.0, 1.0, 2.0], "stress_GPa": [-9.77, -4.71, 0.0, 4.37, 8.4], "volume_change_per_unit_strain": 1.52, "band_gap_eV": [3.321, 3.282, 3.225, 3.094, 2.944], "rise_of_the_valence_top_beyond_its_mean_slope_meV": [15, 4, 0, 62, 137], "charge_+1": {"change_in_formation_energy_meV": [785, 385, 0, -312, -605], "the_same_at_the_conduction_band_meV": [881, 442, 0, -443, -886], "mean_distance_from_H_to_its_1_nearest_N_Å": [1.016, 1.015, 1.015, 1.014, 1.013], "mean_distance_from_P_to_its_4_nearest_Ga_Å": [2.196, 2.206, 2.216, 2.226, 2.237]}, "charge_-1": {"change_in_formation_energy_meV": [565, 283, 0, -343, -692], "mean_distance_from_P_to_its_4_nearest_Ga_Å": [2.202, 2.213, 2.224, 2.235, 2.247], "mean_distance_from_H_to_its_1_nearest_Ga_Å": [1.627, 1.632, 1.637, 1.641, 1.644]}}, "uniaxial_stress_along_[1 0 0]_unless_another_is_named": {"strain_%": [-1.0, 0.0, 1.0], "stress_GPa": [-3.15, 0.0, 3.02], "volume_change_per_unit_strain": 0.52, "band_gap_eV": [3.206, 3.225, 3.166], "rise_of_the_valence_top_beyond_its_mean_slope_meV": [39, 0, 36], "charge_+1": {"direction": ["[1 1 0]", null, "[1 0 0]"], "change_in_formation_energy_meV": [166, 0, -96], "the_same_at_the_conduction_band_meV": [147, 0, -155], "mean_distance_from_H_to_its_1_nearest_N_Å": [1.015, 1.015, 1.014], "mean_distance_from_P_to_its_4_nearest_Ga_Å": [2.213, 2.216, 2.22]}, "charge_-1": {"direction": ["[1 0 0]", null, "[0 1 0]"], "change_in_formation_energy_meV": [57, 0, -134], "mean_distance_from_P_to_its_4_nearest_Ga_Å": [2.22, 2.224, 2.227], "mean_distance_from_H_to_its_1_nearest_Ga_Å": [1.633, 1.637, 1.633]}}}, "run_times": ["HSE06 relaxation and search for lower states of the perfect supercell, in the DFT code (156 atoms): 30 s on one H200.", "HSE06 relaxation and search for lower states, in the DFT code, 2 runs (157 atoms): 30 to 40 s each on one H200.", "HSE06 relaxations and searches for lower states under strain of the perfect supercell, in the DFT code, 4 runs (156 atoms): 46 to 88 s each on one H200.", "HSE06 relaxations and searches for lower states under strain of the perfect supercell, in the DFT code (156 atoms): 52 s on one H100.", "HSE06 relaxations and searches for lower states under strain, in the DFT code, 2 runs (157 atoms): 166 to 201 s each on one H200.", "DD-r²SCAN relaxation and search for lower states of the perfect supercell, in the DFT code (156 atoms): 40 s on one H200.", "DD-r²SCAN relaxation and search for lower states, in the DFT code, 2 runs (157 atoms): 41 to 47 s each on one H200.", "r²SCAN relaxation and search for lower states of the perfect supercell, in the DFT code (156 atoms): 181 s on 8 vCPUs (AMD EPYC).", "r²SCAN relaxation and search for lower states, in the DFT code, 2 runs (157 atoms): 175 to 191 s each on 8 vCPUs (AMD EPYC)."]}